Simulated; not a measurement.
{"material": "R-3m PtCoO₂(0001) on Pnma Sb₂S₃(101)", "family": "metals on semiconductors and insulators", "design": {"substrate": "Sb2S3", "film": "PtCoO2", "fit": 1}, "method": "One abrupt interface between two stoichiometric slabs in vacuum, at 0 K, with the film strained to the substrate. Indices are on the axes of each space group's standard setting. Each crystal was relaxed beforehand in r²SCAN+rVV10 in VASP. The learned potential PET-MAD ranked its faces and endings, and with D3 chose the arrangement, and but for magnetic metals and some other magnets set the film's thinning and inner displacements and each slab's far face, which DFT holds as they are. r²SCAN+rVV10 in our DFT code (PAW, 480 eV, dipole correction) relaxed up to 6 Å on each side of the interface, and the same atoms of each slab alone, for up to three pairs of endings. The values are those of the pair with the highest work of separation less the cost of its two cuts, which is the potential's less what the bare slabs gain in DFT. Band edges are those of the unstrained bulk crystals in HSE06, plus any spin–orbit shift from r²SCAN in VASP, lined up by the atoms' potentials in each slab's middle, and followed to the interface along any field there.", "check_against_measurements": {"summary": "The barriers were compared with published measurements on 249 pairs, whatever face was measured and with a pair's two barriers related by its measured gap, and were 0.45 eV off for electrons and 0.53 for holes (root mean square), with the largest misses on wide gaps. Their differences between two substrates under one metal beat predicting none, though for electrons only narrowly without the gaps of over 5 eV, but those between two metals on one substrate didn't: they were 0.44 eV off against 0.38, though 70% of those measured at 0.2 eV or more had the right sign. The works were compared with those of 62 pairs, mostly from liquid drops on ceramics or glass and then raised by 28% (the median by which the solid metals' calculated surface energies exceed their liquids' measured surface tensions), and were 0.76 J/m² too high on average, most of all on nitrides, SiC and diamond, and their differences were worse than predicting none (1.04 against 0.54 J/m²). The dipole is unchecked. Where two metals' barriers were calculated to differ by 0.65 eV or more, the measured difference was typically a third of that, so a ranking of metals is the calculation's, and may not hold in real contacts. The 25 electron barriers that were calculated at 0.6 eV or less, with 1.5 eV or more for holes, were 0.5 eV too low on average. About a fifth of the library was added after this comparison: most of its magnets, ordered alloys and semimetals, every crystal of over 24 atoms, and those with Pr, Nd or a noble gas. Eleven electron barriers with those metals, seven of them Cr's, were then 0.77 eV off, or 0.43 without Cr on BN, which was 2.2 eV too low. Three more were stopped unfinished.", "properties": {"electron barrier": {"bar": "missed, with an error in a change of substrate of 0.63 eV, against a bar of 0.40 and 1.31 for predicting no change", "least_change_taken_as_resolved": "0.65 eV"}, "hole barrier": {"bar": "missed, with an error in a change of substrate of 0.80 eV, against a bar of 0.40 and 1.71 for predicting no change", "least_change_taken_as_resolved": "0.8 eV"}}, "failed": {"a barrier's change between two metals on one substrate": "an error of 0.44 eV, against a bar of 0.40 and 0.38 for predicting no change", "work of separation": "an error in a change of 1.04 J/m², against a bar of 0.45 and 0.54 for predicting no change"}}, "known_limit": "Against measurements of liquid metals on crystals with a gap, this method's works of separation did worse than predicting no change. They are those of ideal, clean faces, and can be many times the measured ones, above all on diamond, SiC and nitrides.", "warnings": ["Nothing tests how far the two crystals would react in time, or whether this interface could be grown. Other faces, endings or oxygen contents can give very different values."], "caution": "Some of these results are doubtful; see the notes after them.", "substrate": {"formula": "Sb2S3", "space_group": "Pnma", "lattice_lengths_A": [11.443, 3.839, 11.22], "face": "(101)", "cells_in_the_ending": 1, "outer_planes_before_relaxing": "S, S at 1.3 Å, Sb at 1.7 Å, SbS at 2.1 Å", "on_the_relaxed_bare_face": "each element's outermost atom lies at a depth of 0.0 Å for S and 1.6 Å for Sb", "hse06_gap_eV": 1.78, "r2scan_rvv10_gap_without_spin_orbit_coupling_eV": 1.47, "spin_orbit_coupling_included": true, "bare_ionisation_energy_eV": 6.26, "bare_electron_affinity_eV": 4.47}, "film": {"formula": "PtCoO2", "space_group": "R-3m", "lattice_lengths_A": [2.815, 2.815, 17.819], "face": "(0001)", "cells_in_the_ending": 1, "outer_planes_before_relaxing": "Pt, O at 2.0 Å, Co at 3.0 Å", "on_the_relaxed_bare_face": "each element's outermost atom lies at a depth of 0.0 Å for Pt, 2.0 Å for O and 2.9 Å for Co", "note": "The lattice lengths are the unstrained crystal's, and the bare levels the strained film's.", "bare_work_function_eV": 5.0}, "fit": "17 cells of PtCoO₂(0001) on 2 of Sb₂S₃(101), with [41-50] along [010], in 123.0 Å² and 256 atoms; the film is strained by +4.5% and +0.9% in the plane and −0.8% along its normal", "values": {"electron_barrier_eV": 1.18, "hole_barrier_eV": 0.61, "work_of_separation_J_per_m2": 3.11, "shortest_distance_across_A": 2.24, "interface_dipole_eV": -0.65}, "standard_errors": {}, "definitions": {"electron_barrier_eV": "The substrate's conduction edge less the Fermi level.", "hole_barrier_eV": "The Fermi level less the substrate's valence edge.", "work_of_separation_J_per_m2": "The energy to part the interface into two relaxed slabs, with the film still strained.", "shortest_distance_across_A": "The shortest distance between an atom of the substrate and one of the film.", "interface_dipole_eV": "How far joining raises the film's levels against the substrate's, from where a common vacuum level puts them."}, "search": ["the learned potential PET-MAD, with D3's dispersion, relaxed 32 placings of 2 pairs of endings, and has a work of separation of 2.91 J/m² for this one", "Sb₂S₃ ends, before relaxing and in one cell of its face, in S, S at 1.3 Å, Sb at 1.7 Å, SbS at 2.1 Å", "PtCoO₂ ends, before relaxing and in one cell of its face, in Pt, O at 2.0 Å, Co at 3.0 Å"], "other_endings": [], "bonding": "shortest distance across 2.24 Å (Pt–S, the film's atom first); contacts within 1.17 times their covalent radii and 0.7 Å of both atoms' shortest: Pt–S 8.9 per nm² at 2.24–2.32 Å, Pt–Sb 5.7 per nm² at 2.49–2.79 Å", "structure": {"cell_A": [[7.678, 0.0, 0.0], [0.0, 16.026, 0.0], [0.0, 0.0, 50.4]], "symbols": "S S Sb S Sb Sb S Sb S S S S Sb S Sb Sb S Sb S S S S Sb S Sb Sb S Sb S S S S Sb S Sb Sb S Sb S S S S Sb S Sb Sb S Sb S S S S Sb S Sb Sb S Sb S S S S Sb S Sb Sb S Sb S S S S Sb S Sb Sb S Sb S S S S Sb S Sb Sb S Sb S S S S Sb S Sb Sb S Sb S S S S Sb S Sb Sb S Sb S S S S Sb S Sb Sb S Sb S S O Co O Pt O Co O Pt O Co O Pt O Co O Pt O Co O Pt O Co O Pt O Co O Pt O Co O Pt O Co O Pt O Co O Pt O Co O Pt O Co O Pt O Co O Pt O Co O Pt O Co O Pt O Co O Pt O Co O Pt O Co O Pt O Co O Pt O Co O Pt O Co O Pt O Co O Pt O Co O Pt O Co O Pt O Co O Pt O Co O Pt O Co O Pt O Co O Pt O Co O Pt O Co O Pt O Co O Pt O Co O Pt O Co O Pt O Co O Pt", "substrate_atoms": 120, "positions_from_the_learned_potential_A": [[2.88, 14.32, 7.37], [0.96, 11.51, 8.69], [0.96, 14.0, 8.95], [0.95, 8.05, 9.09], [2.87, 6.46, 9.44], [2.89, 10.73, 10.38], [0.96, 4.13, 10.46], [2.88, 2.11, 10.94], [2.88, 12.97, 11.34], [0.96, 0.45, 11.73], [2.87, 6.79, 11.9], [0.96, 10.22, 12.47], [0.95, 5.09, 12.72], [2.88, 3.07, 13.2], [0.96, 12.54, 13.3], [0.96, 0.81, 14.24], [2.88, 15.17, 14.38], [2.88, 9.3, 14.7], [2.88, 11.8, 15.02], [2.88, 6.21, 15.35], [0.96, 9.19, 16.37], [0.96, 3.59, 16.69], [0.96, 6.1, 17.02], [0.96, 0.22, 17.34], [2.88, 14.58, 17.48], [2.88, 2.83, 18.4], [0.96, 12.33, 18.49], [2.88, 10.3, 18.96], [2.88, 5.14, 19.29], [0.96, 8.61, 19.75], [2.88, 14.96, 19.98], [0.96, 2.4, 20.44], [0.96, 13.26, 20.77], [2.88, 11.23, 21.24], [0.96, 4.71, 21.33], [0.96, 8.98, 22.25], [2.88, 7.32, 22.39], [2.88, 1.44, 22.71], [2.88, 3.95, 23.04], [2.88, 14.38, 23.36], [0.96, 1.33, 24.38], [0.96, 11.76, 24.71], [0.96, 14.27, 25.03], [0.96, 8.39, 25.35], [2.88, 6.73, 25.49], [2.92, 10.93, 26.35], [0.94, 4.56, 26.32], [2.88, 2.18, 27.19], [2.93, 13.29, 27.26], [0.94, 0.69, 28.01], [2.85, 7.17, 27.95], [0.98, 10.52, 28.28], [0.92, 5.45, 28.56], [2.85, 3.46, 29.3], [1.0, 12.61, 29.61], [0.18, 1.24, 31.06], [3.29, 14.34, 31.63], [2.48, 8.6, 30.79], [2.64, 11.14, 31.08], [1.34, 5.18, 31.66], [6.72, 14.32, 7.37], [4.8, 11.51, 8.69], [4.8, 14.0, 8.95], [4.79, 8.05, 9.09], [6.71, 6.46, 9.44], [6.73, 10.73, 10.38], [4.8, 4.13, 10.46], [6.72, 2.11, 10.94], [6.72, 12.97, 11.34], [4.8, 0.45, 11.73], [6.71, 6.79, 11.9], [4.8, 10.22, 12.47], [4.79, 5.09, 12.72], [6.72, 3.07, 13.2], [4.79, 12.54, 13.3], [4.8, 0.81, 14.24], [6.72, 15.17, 14.38], [6.72, 9.3, 14.7], [6.72, 11.8, 15.02], [6.72, 6.21, 15.35], [4.8, 9.19, 16.37], [4.8, 3.59, 16.69], [4.8, 6.1, 17.02], [4.8, 0.22, 17.34], [6.72, 14.58, 17.48], [6.72, 2.83, 18.4], [4.8, 12.33, 18.49], [6.72, 10.3, 18.96], [6.72, 5.14, 19.29], [4.8, 8.61, 19.75], [6.72, 14.96, 19.98], [4.8, 2.4, 20.44], [4.8, 13.26, 20.77], [6.72, 11.23, 21.24], [4.8, 4.71, 21.33], [4.8, 8.98, 22.25], [6.72, 7.32, 22.39], [6.72, 1.44, 22.71], [6.72, 3.95, 23.04], [6.72, 14.38, 23.36], [4.8, 1.33, 24.38], [4.8, 11.76, 24.71], [4.8, 14.27, 25.03], [4.8, 8.39, 25.35], [6.72, 6.73, 25.49], [6.76, 10.9, 26.45], [4.77, 4.55, 26.47], [6.68, 2.19, 27.19], [6.74, 13.27, 27.43], [4.79, 0.66, 27.95], [6.7, 7.18, 27.98], [4.8, 10.51, 28.37], [4.76, 5.36, 28.76], [6.65, 3.51, 29.31], [4.8, 12.87, 29.0], [4.51, 1.7, 31.21], [6.95, 14.96, 31.01], [7.24, 9.31, 30.79], [6.71, 11.77, 31.06], [4.97, 8.47, 31.45], [2.86, 1.13, 43.03], [3.92, 15.89, 42.18], [4.99, 14.62, 41.22], [4.98, 14.62, 39.25], [4.99, 14.62, 37.23], [2.9, 1.1, 36.32], [3.97, 15.9, 35.35], [3.93, 15.95, 33.15], [5.12, 3.01, 43.03], [6.18, 1.75, 42.18], [7.24, 0.48, 41.22], [7.24, 0.48, 39.25], [7.24, 0.47, 37.24], [5.14, 2.97, 36.31], [6.22, 1.72, 35.36], [6.3, 1.78, 33.18], [0.15, 2.07, 43.03], [1.21, 0.8, 42.18], [2.28, 15.56, 41.22], [2.27, 15.56, 39.25], [2.29, 15.55, 37.24], [0.18, 2.02, 36.32], [1.26, 0.77, 35.41], [1.28, 0.9, 33.29], [4.67, 5.84, 43.03], [5.73, 4.57, 42.18], [6.79, 3.31, 41.22], [6.79, 3.31, 39.25], [6.79, 3.3, 37.24], [4.69, 5.79, 36.34], [5.75, 4.54, 35.39], [5.65, 4.6, 33.32], [7.38, 4.9, 43.03], [0.76, 3.63, 42.18], [1.82, 2.36, 41.22], [1.82, 2.36, 39.25], [1.82, 2.36, 37.26], [7.4, 4.86, 36.31], [0.77, 3.55, 35.39], [0.83, 3.72, 33.3], [2.41, 3.95, 43.03], [3.47, 2.69, 42.18], [4.53, 1.42, 41.22], [4.53, 1.42, 39.25], [4.55, 1.42, 37.24], [2.43, 3.92, 36.33], [3.48, 2.68, 35.42], [3.56, 2.72, 33.28], [4.22, 8.67, 43.03], [5.28, 7.4, 42.18], [6.34, 6.13, 41.22], [6.34, 6.13, 39.25], [6.35, 6.13, 37.26], [4.24, 8.63, 36.31], [5.31, 7.3, 35.4], [5.24, 7.3, 33.37], [6.93, 7.72, 43.03], [0.31, 6.46, 42.18], [1.37, 5.19, 41.22], [1.37, 5.19, 39.25], [1.36, 5.19, 37.24], [6.95, 7.7, 36.33], [0.3, 6.47, 35.39], [0.35, 6.37, 33.29], [1.96, 6.78, 43.03], [3.02, 5.52, 42.18], [4.08, 4.25, 41.22], [4.08, 4.25, 39.25], [4.08, 4.24, 37.26], [1.98, 6.75, 36.32], [3.09, 5.49, 35.4], [2.92, 5.46, 33.28], [3.77, 11.5, 43.03], [4.82, 10.23, 42.18], [5.89, 8.96, 41.22], [5.89, 8.96, 39.25], [5.88, 8.97, 37.25], [3.79, 11.47, 36.3], [4.85, 10.21, 35.36], [4.87, 9.9, 33.33], [6.48, 10.55, 43.03], [7.53, 9.29, 42.18], [0.92, 8.02, 41.22], [0.92, 8.02, 39.25], [0.92, 8.03, 37.25], [6.5, 10.53, 36.3], [7.57, 9.25, 35.41], [7.59, 9.27, 33.28], [1.51, 9.61, 43.03], [2.57, 8.35, 42.18], [3.63, 7.08, 41.22], [3.63, 7.08, 39.25], [3.63, 7.08, 37.25], [1.53, 9.58, 36.32], [2.58, 8.31, 35.41], [2.46, 8.36, 33.29], [3.31, 14.32, 43.03], [4.37, 13.06, 42.18], [5.44, 11.79, 41.22], [5.44, 11.79, 39.25], [5.44, 11.8, 37.24], [3.34, 14.3, 36.29], [4.44, 13.0, 35.37], [4.33, 13.21, 33.31], [6.02, 13.38, 43.03], [7.08, 12.12, 42.18], [0.47, 10.85, 41.22], [0.47, 10.85, 39.25], [0.46, 10.86, 37.24], [6.05, 13.35, 36.29], [7.1, 12.08, 35.32], [6.97, 12.04, 33.27], [1.06, 12.44, 43.03], [2.11, 11.17, 42.18], [3.18, 9.9, 41.22], [3.18, 9.9, 39.25], [3.18, 9.91, 37.24], [1.07, 12.41, 36.29], [2.14, 11.15, 35.34], [2.27, 11.19, 33.29], [5.57, 0.18, 43.03], [6.63, 14.94, 42.18], [0.02, 13.68, 41.22], [0.02, 13.68, 39.25], [0.01, 13.67, 37.24], [5.61, 0.16, 36.28], [6.67, 14.91, 35.33], [6.79, 14.89, 33.25], [0.6, 15.27, 43.03], [1.66, 14.0, 42.18], [2.73, 12.73, 41.22], [2.73, 12.73, 39.25], [2.73, 12.74, 37.23], [0.63, 15.23, 36.31], [1.64, 13.96, 35.37], [1.8, 14.04, 33.3]], "relaxed_positions_A": [[2.88, 14.32, 7.37], [0.96, 11.51, 8.69], [0.96, 14.0, 8.95], [0.95, 8.05, 9.09], [2.87, 6.46, 9.44], [2.89, 10.73, 10.38], [0.96, 4.13, 10.46], [2.88, 2.11, 10.94], [2.88, 12.97, 11.34], [0.96, 0.45, 11.73], [2.87, 6.79, 11.9], [0.96, 10.22, 12.47], [0.95, 5.09, 12.72], [2.88, 3.07, 13.2], [0.96, 12.54, 13.3], [0.96, 0.81, 14.24], [2.88, 15.17, 14.38], [2.88, 9.3, 14.7], [2.88, 11.8, 15.02], [2.88, 6.21, 15.35], [0.96, 9.19, 16.37], [0.96, 3.59, 16.69], [0.96, 6.1, 17.02], [0.96, 0.22, 17.34], [2.88, 14.58, 17.48], [2.88, 2.83, 18.4], [0.96, 12.33, 18.49], [2.88, 10.3, 18.96], [2.88, 5.14, 19.29], [0.96, 8.61, 19.75], [2.88, 14.96, 19.98], [0.96, 2.4, 20.44], [0.96, 13.26, 20.77], [2.88, 11.23, 21.24], [0.96, 4.71, 21.33], [0.96, 8.98, 22.25], [2.88, 7.32, 22.39], [2.88, 1.44, 22.71], [2.88, 3.95, 23.04], [2.88, 14.38, 23.36], [0.96, 1.33, 24.38], [0.96, 11.76, 24.71], [0.96, 14.27, 25.03], [0.96, 8.39, 25.35], [2.88, 6.73, 25.49], [2.95, 10.93, 26.33], [0.91, 4.52, 26.36], [2.89, 2.19, 27.24], [2.91, 13.27, 27.3], [0.92, 0.69, 28.32], [2.86, 7.12, 27.97], [0.97, 10.5, 28.29], [0.86, 5.52, 28.54], [2.82, 3.42, 29.39], [0.96, 12.6, 29.59], [0.19, 1.21, 31.05], [3.32, 14.37, 31.62], [2.47, 8.6, 30.84], [2.62, 11.11, 31.11], [1.43, 5.18, 31.65], [6.72, 14.32, 7.37], [4.8, 11.51, 8.69], [4.8, 14.0, 8.95], [4.79, 8.05, 9.09], [6.71, 6.46, 9.44], [6.73, 10.73, 10.38], [4.8, 4.13, 10.46], [6.72, 2.11, 10.94], [6.72, 12.97, 11.34], [4.8, 0.45, 11.73], [6.71, 6.79, 11.9], [4.8, 10.22, 12.47], [4.79, 5.09, 12.72], [6.72, 3.07, 13.2], [4.79, 12.54, 13.3], [4.8, 0.81, 14.24], [6.72, 15.17, 14.38], [6.72, 9.3, 14.7], [6.72, 11.8, 15.02], [6.72, 6.21, 15.35], [4.8, 9.19, 16.37], [4.8, 3.59, 16.69], [4.8, 6.1, 17.02], [4.8, 0.22, 17.34], [6.72, 14.58, 17.48], [6.72, 2.83, 18.4], [4.8, 12.33, 18.49], [6.72, 10.3, 18.96], [6.72, 5.14, 19.29], [4.8, 8.61, 19.75], [6.72, 14.96, 19.98], [4.8, 2.4, 20.44], [4.8, 13.26, 20.77], [6.72, 11.23, 21.24], [4.8, 4.71, 21.33], [4.8, 8.98, 22.25], [6.72, 7.32, 22.39], [6.72, 1.44, 22.71], [6.72, 3.95, 23.04], [6.72, 14.38, 23.36], [4.8, 1.33, 24.38], [4.8, 11.76, 24.71], [4.8, 14.27, 25.03], [4.8, 8.39, 25.35], [6.72, 6.73, 25.49], [6.77, 10.88, 26.45], [4.74, 4.33, 26.62], [6.65, 2.14, 27.34], [6.75, 13.24, 27.47], [4.75, 0.6, 27.94], [6.64, 7.16, 27.97], [4.8, 10.48, 28.36], [4.66, 5.24, 28.87], [6.57, 3.38, 29.53], [4.77, 12.82, 29.0], [4.52, 1.67, 31.2], [6.88, 14.98, 31.01], [7.23, 9.3, 30.8], [6.69, 11.75, 31.09], [4.96, 8.52, 31.5], [2.89, 1.13, 43.04], [3.94, 15.89, 42.2], [5.01, 14.62, 41.23], [5.01, 14.62, 39.26], [5.0, 14.62, 37.24], [2.91, 1.11, 36.33], [3.99, 15.92, 35.36], [3.93, 15.9, 33.26], [5.14, 3.01, 43.04], [6.2, 1.75, 42.2], [7.27, 0.48, 41.23], [7.27, 0.48, 39.26], [7.26, 0.47, 37.26], [5.16, 2.97, 36.32], [6.24, 1.72, 35.38], [6.3, 1.75, 33.22], [0.18, 2.07, 43.04], [1.23, 0.8, 42.2], [2.3, 15.56, 41.23], [2.3, 15.56, 39.26], [2.3, 15.55, 37.25], [0.2, 2.03, 36.34], [1.27, 0.78, 35.41], [1.29, 0.89, 33.3], [4.69, 5.84, 43.04], [5.75, 4.58, 42.2], [6.82, 3.31, 41.23], [6.81, 3.31, 39.26], [6.81, 3.3, 37.26], [4.72, 5.8, 36.35], [5.77, 4.55, 35.4], [5.71, 4.58, 33.38], [7.4, 4.9, 43.04], [0.78, 3.63, 42.2], [1.85, 2.36, 41.23], [1.85, 2.36, 39.26], [1.84, 2.36, 37.27], [7.43, 4.86, 36.32], [0.79, 3.55, 35.4], [0.87, 3.72, 33.33], [2.43, 3.95, 43.04], [3.49, 2.69, 42.2], [4.56, 1.42, 41.23], [4.56, 1.42, 39.26], [4.57, 1.42, 37.27], [2.45, 3.92, 36.34], [3.5, 2.67, 35.43], [3.62, 2.68, 33.3], [4.24, 8.67, 43.04], [5.3, 7.4, 42.2], [6.36, 6.13, 41.23], [6.36, 6.13, 39.26], [6.37, 6.12, 37.27], [4.26, 8.64, 36.33], [5.33, 7.31, 35.41], [5.26, 7.31, 33.39], [6.95, 7.72, 43.04], [0.33, 6.46, 42.2], [1.4, 5.19, 41.23], [1.39, 5.19, 39.26], [1.38, 5.19, 37.26], [6.97, 7.7, 36.35], [0.33, 6.47, 35.41], [0.41, 6.35, 33.34], [1.98, 6.78, 43.04], [3.04, 5.52, 42.2], [4.11, 4.25, 41.23], [4.1, 4.25, 39.26], [4.1, 4.23, 37.27], [2.0, 6.76, 36.34], [3.11, 5.49, 35.41], [2.95, 5.45, 33.34], [3.79, 11.5, 43.04], [4.85, 10.23, 42.2], [5.91, 8.96, 41.23], [5.91, 8.96, 39.26], [5.9, 8.97, 37.26], [3.81, 11.48, 36.31], [4.86, 10.21, 35.38], [4.85, 9.9, 33.36], [6.5, 10.55, 43.04], [7.56, 9.29, 42.2], [0.94, 8.02, 41.23], [0.94, 8.02, 39.26], [0.94, 8.02, 37.27], [6.52, 10.53, 36.32], [7.59, 9.25, 35.42], [7.58, 9.26, 33.3], [1.53, 9.61, 43.04], [2.59, 8.35, 42.2], [3.65, 7.08, 41.23], [3.65, 7.08, 39.26], [3.65, 7.07, 37.27], [1.55, 9.58, 36.34], [2.6, 8.31, 35.43], [2.48, 8.36, 33.33], [3.34, 14.32, 43.04], [4.4, 13.06, 42.2], [5.46, 11.79, 41.23], [5.46, 11.79, 39.26], [5.46, 11.8, 37.26], [3.36, 14.3, 36.3], [4.46, 13.01, 35.38], [4.36, 13.23, 33.32], [6.05, 13.38, 43.04], [7.11, 12.12, 42.2], [0.49, 10.85, 41.23], [0.49, 10.85, 39.26], [0.48, 10.86, 37.26], [6.07, 13.36, 36.31], [7.12, 12.09, 35.35], [7.0, 12.02, 33.29], [1.08, 12.44, 43.04], [2.14, 11.17, 42.2], [3.2, 9.9, 41.23], [3.2, 9.9, 39.26], [3.2, 9.91, 37.26], [1.09, 12.42, 36.31], [2.16, 11.15, 35.37], [2.28, 11.18, 33.33], [5.6, 0.18, 43.04], [6.65, 14.94, 42.2], [0.04, 13.68, 41.23], [0.04, 13.68, 39.26], [0.03, 13.68, 37.26], [5.63, 0.16, 36.31], [6.69, 14.92, 35.35], [6.79, 14.9, 33.27], [0.63, 15.27, 43.04], [1.69, 14.0, 42.2], [2.75, 12.73, 41.23], [2.75, 12.73, 39.26], [2.75, 12.75, 37.25], [0.64, 15.23, 36.32], [1.66, 13.97, 35.38], [1.83, 14.04, 33.32]], "largest_force_eV_per_A": 0.052}, "notes_on_the_results": {"warnings": ["The joined cell has rearranged, moving an atom of S in Sb₂S₃ by 4.4 Å, and another search could end elsewhere.", "The crystals have begun to react or mix, and the values include that. These atoms have lost at least half of their shortest bonds to their own crystal, and are bonded to the other: 2 S of Sb₂S₃ (from Sb to Pt)."]}, "run_times": ["structure search with the learned potential PET-MAD and D3 (256 atoms): 668 s on 16 vCPUs (AMD EPYC).", "r²SCAN+rVV10 potentials and edges of a bulk crystal in our DFT code (20 atoms): 6 s on 16 vCPUs (AMD EPYC).", "HSE06 band edges of a bulk crystal in our DFT code (20 atoms): 18 s on 16 vCPUs (AMD EPYC).", "r²SCAN+rVV10 relaxation of a slab in our DFT code, 3 runs (120 to 256 atoms): 113 to 1,871 s each on 16 vCPUs (AMD EPYC).", "r²SCAN+rVV10 single point of a slab in our DFT code, 3 runs (120 to 256 atoms): 139 to 765 s each on 16 vCPUs (AMD EPYC)."]}